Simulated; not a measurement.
{"material": "P-3m1 ZrS₂(0001) on P4/nmm SnO(001)", "family": "junctions of semiconductors and insulators", "design": {"substrate": "SnO", "film": "ZrS2", "fit": 1}, "method": "One abrupt interface between two stoichiometric slabs in vacuum, at 0 K, with the film strained to the substrate. Indices are on the axes of each space group's standard setting. Each crystal was relaxed beforehand in r²SCAN+rVV10 in VASP. The learned potential PET-MAD ranked its faces and endings, and with D3 chose the arrangement, and but for magnetic metals and some other magnets set the film's thinning and inner displacements and each slab's far face, which DFT holds as they are. r²SCAN+rVV10 in our DFT code (PAW, 480 eV, dipole correction) relaxed up to 6 Å on each side of the interface, and the same atoms of each slab alone, for up to three pairs of endings. The values are those of the pair with the highest work of separation less the cost of its two cuts, which is the potential's less what the bare slabs gain in DFT. Band edges are those of the unstrained bulk crystals in HSE06, plus any spin–orbit shift from r²SCAN in VASP, lined up by the atoms' potentials in each slab's middle, and followed to the interface along any field there.", "check_against_measurements": {"summary": "The valence offsets were compared with published measurements on 103 pairs, whatever face was measured, and the conduction offsets on 40, many of them derived from measured gaps. They were 0.91 and 0.93 eV off (root mean square). Half of the valence offsets were within 0.38 eV, but 19 missed by over 1 eV, and the worst by 3.9 eV. Sorted afterwards, those with a face that is said to be made neutral by a partly filled plane, or with a warning of a field, did no better than predicting no change, and those with a gap of over 6 eV were about 1.2 eV off. The work and the dipole are unchecked. About a fifth of the library was added after this comparison: most of its magnets, ordered alloys and semimetals, every crystal of over 24 atoms, and those with Pr, Nd or a noble gas.", "properties": {"valence offset": {"bar": "missed, with a mean error in a change of 0.92 eV, against a bar of 0.35 and 1.76 for predicting no change", "least_change_taken_as_resolved": "0.95 eV"}, "conduction offset": {"bar": "missed, with a mean error in a change of 0.70 eV, against a bar of 0.35 and 1.42 for predicting no change", "least_change_taken_as_resolved": "0.95 eV"}}}, "warnings": ["Nothing tests how far the two crystals would react in time, or whether this interface could be grown. Other faces, endings or oxygen contents can give very different values."], "caution": "Some of these results are doubtful; see the notes after them.", "substrate": {"formula": "SnO", "space_group": "P4/nmm", "lattice_lengths_A": [3.797, 3.797, 4.771], "face": "(001)", "cells_in_the_ending": 1, "outer_planes_before_relaxing": "Sn, O₂ at 1.2 Å, Sn at 2.3 Å", "on_the_relaxed_bare_face": "each element's outermost atom lies at a depth of 0.0 Å for Sn and 1.2 Å for O", "hse06_gap_eV": 0.24, "r2scan_rvv10_gap_without_spin_orbit_coupling_eV": -0.01, "spin_orbit_coupling_included": true, "bare_ionisation_energy_eV": 4.37, "bare_electron_affinity_eV": 4.13}, "film": {"formula": "ZrS2", "space_group": "P-3m1", "lattice_lengths_A": [3.678, 3.678, 5.856], "face": "(0001)", "cells_in_the_ending": 1, "outer_planes_before_relaxing": "S, Zr at 1.4 Å, S at 2.9 Å", "on_the_relaxed_bare_face": "each element's outermost atom lies at a depth of 0.0 Å for S and 1.4 Å for Zr", "note": "The lattice lengths are the unstrained crystal's, and the bare levels the strained film's.", "hse06_gap_eV": 1.67, "r2scan_rvv10_gap_without_spin_orbit_coupling_eV": 1.17, "spin_orbit_coupling_included": true, "bare_ionisation_energy_eV": 6.9, "bare_electron_affinity_eV": 5.23}, "fit": "6 cells of ZrS₂(0001) on 5 of SnO(001), with [11-20] along [100], in 72.1 Å² and 172 atoms; the film is strained by +3.2% and −0.7% in the plane and −0.5% along its normal", "values": {"valence_offset_eV": -1.35, "conduction_offset_eV": 0.08, "work_of_separation_J_per_m2": 0.25, "shortest_distance_across_A": 3.63, "interface_dipole_eV": 1.18, "alignment": "between types I and II, as the two conduction edges are nearly level"}, "standard_errors": {"valence_offset_eV": 0.2, "conduction_offset_eV": 0.2, "interface_dipole_eV": 0.2}, "definitions": {"valence_offset_eV": "The film's valence edge less the substrate's.", "conduction_offset_eV": "The film's conduction edge less the substrate's.", "work_of_separation_J_per_m2": "The energy to part the interface into two relaxed slabs, with the film still strained.", "shortest_distance_across_A": "The shortest distance between an atom of the substrate and one of the film.", "interface_dipole_eV": "How far joining raises the film's levels against the substrate's, from where a common vacuum level puts them.", "standard_errors": "Rough allowances for tied endings, a field in a slab, charge in r²SCAN's bands or a semimetal's gap on the k-mesh. They aren't statistical, and leave out the method's own error."}, "search": ["the learned potential PET-MAD, with D3's dispersion, relaxed 32 placings, and has a work of separation of 0.29 J/m² for this one", "SnO ends, before relaxing and in one cell of its face, in Sn, O₂ at 1.2 Å, Sn at 2.3 Å", "ZrS₂ ends, before relaxing and in one cell of its face, in S, Zr at 1.4 Å, S at 2.9 Å"], "other_endings": [], "bonding": "shortest distance across 3.63 Å (S–Sn, the film's atom first); contacts within 1.17 times their covalent radii and 0.7 Å of both atoms' shortest: none", "structure": {"cell_A": [[3.797, 0.0, 0.0], [0.0, 18.986, 0.0], [0.0, 0.0, 60.48]], "symbols": "Sn O O Sn Sn O O Sn Sn O O Sn Sn O O Sn Sn O O Sn Sn O O Sn Sn O O Sn Sn O O Sn Sn O O Sn Sn O O Sn Sn O O Sn Sn O O Sn Sn O O Sn Sn O O Sn Sn O O Sn Sn O O Sn Sn O O Sn Sn O O Sn Sn O O Sn Sn O O Sn Sn O O Sn Sn O O Sn Sn O O Sn Sn O O Sn Sn O O Sn S Zr S S Zr S S Zr S S Zr S S Zr S S Zr S S Zr S S Zr S S Zr S S Zr S S Zr S S Zr S S Zr S S Zr S S Zr S S Zr S S Zr S S Zr S S Zr S S Zr S S Zr S S Zr S S Zr S S Zr S", "substrate_atoms": 100, "positions_from_the_learned_potential_A": [[3.79, 1.9, 7.62], [3.79, 0.0, 8.78], [1.89, 1.9, 8.78], [1.89, 0.0, 9.93], [0.0, 1.9, 12.52], [0.0, 0.0, 13.67], [1.9, 1.9, 13.67], [1.9, 0.0, 14.82], [0.0, 1.9, 17.29], [0.0, 0.0, 18.44], [1.9, 1.9, 18.44], [1.9, 0.0, 19.59], [0.0, 1.9, 22.06], [0.0, 0.0, 23.21], [1.9, 1.9, 23.21], [1.9, 0.0, 24.37], [0.0, 1.89, 26.92], [0.01, 0.01, 28.06], [1.9, 1.9, 28.03], [1.91, 0.03, 29.25], [3.79, 5.7, 7.62], [3.79, 3.8, 8.78], [1.89, 5.7, 8.78], [1.89, 3.8, 9.93], [0.0, 5.7, 12.52], [0.0, 3.8, 13.67], [1.9, 5.7, 13.67], [1.9, 3.8, 14.82], [0.0, 5.7, 17.29], [0.0, 3.8, 18.44], [1.9, 5.7, 18.44], [1.9, 3.8, 19.59], [0.0, 5.7, 22.06], [0.0, 3.8, 23.21], [1.9, 5.7, 23.21], [1.9, 3.8, 24.37], [3.79, 5.69, 26.98], [3.8, 3.78, 28.08], [1.89, 5.68, 28.12], [1.9, 3.75, 29.27], [3.79, 9.5, 7.62], [3.79, 7.6, 8.78], [1.89, 9.5, 8.78], [1.89, 7.6, 9.93], [0.0, 9.49, 12.52], [0.0, 7.59, 13.67], [1.9, 9.49, 13.67], [1.9, 7.59, 14.82], [0.0, 9.49, 17.29], [0.0, 7.59, 18.44], [1.9, 9.49, 18.44], [1.9, 7.59, 19.59], [0.0, 9.49, 22.06], [0.0, 7.59, 23.21], [1.9, 9.49, 23.21], [1.9, 7.59, 24.37], [3.8, 9.47, 26.94], [3.79, 7.59, 28.1], [1.9, 9.48, 28.06], [1.89, 7.59, 29.29], [3.79, 13.29, 7.62], [3.79, 11.4, 8.78], [1.89, 13.29, 8.78], [1.89, 11.4, 9.93], [0.0, 13.29, 12.52], [0.0, 11.39, 13.67], [1.9, 13.29, 13.67], [1.9, 11.39, 14.82], [0.0, 13.29, 17.29], [0.0, 11.39, 18.44], [1.9, 13.29, 18.44], [1.9, 11.39, 19.59], [0.0, 13.29, 22.06], [0.0, 11.39, 23.21], [1.9, 13.29, 23.21], [1.9, 11.39, 24.37], [0.0, 13.31, 26.95], [0.0, 11.39, 28.04], [1.9, 13.3, 28.07], [1.91, 11.39, 29.22], [3.79, 17.09, 7.62], [3.79, 15.19, 8.78], [1.89, 17.09, 8.78], [1.89, 15.19, 9.93], [0.0, 17.09, 12.52], [0.0, 15.19, 13.67], [1.9, 17.09, 13.67], [1.9, 15.19, 14.82], [0.0, 17.09, 17.29], [0.0, 15.19, 18.44], [1.9, 17.09, 18.44], [1.9, 15.19, 19.59], [0.0, 17.09, 22.06], [0.0, 15.19, 23.21], [1.9, 17.09, 23.21], [1.9, 15.19, 24.37], [3.79, 17.09, 26.97], [3.79, 15.2, 28.1], [1.9, 17.09, 28.09], [1.89, 15.19, 29.28], [3.4, 6.25, 52.86], [1.5, 7.29, 51.45], [1.5, 5.16, 50.03], [3.4, 6.19, 47.1], [1.51, 7.23, 45.68], [1.5, 5.1, 44.26], [3.4, 6.19, 41.28], [1.51, 7.23, 39.86], [1.5, 5.1, 38.44], [3.41, 6.1, 35.49], [1.51, 7.17, 34.12], [1.51, 5.1, 32.62], [1.5, 3.09, 52.86], [3.4, 4.12, 51.45], [3.4, 2.0, 50.03], [1.5, 3.02, 47.1], [3.41, 4.06, 45.68], [3.4, 1.94, 44.26], [1.5, 3.02, 41.28], [3.41, 4.06, 39.86], [3.4, 1.94, 38.44], [1.51, 2.96, 35.41], [3.41, 4.01, 34.02], [3.41, 1.89, 32.54], [3.4, 18.91, 52.86], [1.5, 0.96, 51.45], [1.5, 17.82, 50.03], [3.4, 18.84, 47.1], [1.51, 0.9, 45.68], [1.5, 17.76, 44.26], [3.4, 18.84, 41.28], [1.51, 0.9, 39.86], [1.5, 17.76, 38.44], [3.41, 18.83, 35.41], [1.51, 0.84, 33.98], [1.51, 17.65, 32.62], [1.5, 15.75, 52.86], [3.4, 16.78, 51.45], [3.4, 14.66, 50.03], [1.5, 15.68, 47.1], [3.41, 16.72, 45.68], [3.4, 14.6, 44.26], [1.5, 15.68, 41.28], [3.41, 16.72, 39.86], [3.4, 14.6, 38.44], [1.51, 15.66, 35.51], [3.41, 16.65, 34.09], [3.42, 14.49, 32.7], [3.4, 12.58, 52.86], [1.5, 13.62, 51.45], [1.5, 11.49, 50.03], [3.4, 12.52, 47.1], [1.51, 13.56, 45.68], [1.5, 11.43, 44.26], [3.4, 12.52, 41.28], [1.51, 13.56, 39.86], [1.5, 11.43, 38.44], [3.41, 12.48, 35.58], [1.51, 13.49, 34.16], [1.51, 11.36, 32.78], [1.5, 9.42, 52.86], [3.4, 10.45, 51.45], [3.4, 8.33, 50.03], [1.5, 9.35, 47.1], [3.41, 10.39, 45.68], [3.4, 8.27, 44.26], [1.5, 9.35, 41.28], [3.41, 10.39, 39.86], [3.4, 8.27, 38.44], [1.51, 9.27, 35.58], [3.41, 10.33, 34.2], [3.42, 8.25, 32.71]], "relaxed_positions_A": [[3.79, 1.9, 7.62], [3.79, 0.0, 8.78], [1.89, 1.9, 8.78], [1.89, 0.0, 9.93], [0.0, 1.9, 12.52], [0.0, 0.0, 13.67], [1.9, 1.9, 13.67], [1.9, 0.0, 14.82], [0.0, 1.9, 17.29], [0.0, 0.0, 18.44], [1.9, 1.9, 18.44], [1.9, 0.0, 19.59], [0.0, 1.9, 22.06], [0.0, 0.0, 23.21], [1.9, 1.9, 23.21], [1.9, 0.0, 24.37], [0.0, 1.9, 26.85], [0.0, 0.01, 28.0], [1.9, 1.9, 27.97], [1.9, 0.02, 29.17], [3.79, 5.7, 7.62], [3.79, 3.8, 8.78], [1.89, 5.7, 8.78], [1.89, 3.8, 9.93], [0.0, 5.7, 12.52], [0.0, 3.8, 13.67], [1.9, 5.7, 13.67], [1.9, 3.8, 14.82], [0.0, 5.7, 17.29], [0.0, 3.8, 18.44], [1.9, 5.7, 18.44], [1.9, 3.8, 19.59], [0.0, 5.7, 22.06], [0.0, 3.8, 23.21], [1.9, 5.7, 23.21], [1.9, 3.8, 24.37], [3.79, 5.69, 26.89], [3.8, 3.78, 28.0], [1.9, 5.68, 28.03], [1.9, 3.77, 29.18], [3.79, 9.5, 7.62], [3.79, 7.6, 8.78], [1.89, 9.5, 8.78], [1.89, 7.6, 9.93], [0.0, 9.49, 12.52], [0.0, 7.59, 13.67], [1.9, 9.49, 13.67], [1.9, 7.59, 14.82], [0.0, 9.49, 17.29], [0.0, 7.59, 18.44], [1.9, 9.49, 18.44], [1.9, 7.59, 19.59], [0.0, 9.49, 22.06], [0.0, 7.59, 23.21], [1.9, 9.49, 23.21], [1.9, 7.59, 24.37], [3.8, 9.48, 26.87], [3.79, 7.59, 28.02], [1.9, 9.49, 28.01], [1.89, 7.59, 29.2], [3.79, 13.29, 7.62], [3.79, 11.4, 8.78], [1.89, 13.29, 8.78], [1.89, 11.4, 9.93], [0.0, 13.29, 12.52], [0.0, 11.39, 13.67], [1.9, 13.29, 13.67], [1.9, 11.39, 14.82], [0.0, 13.29, 17.29], [0.0, 11.39, 18.44], [1.9, 13.29, 18.44], [1.9, 11.39, 19.59], [0.0, 13.29, 22.06], [0.0, 11.39, 23.21], [1.9, 13.29, 23.21], [1.9, 11.39, 24.37], [-0.0, 13.31, 26.88], [0.0, 11.39, 27.99], [1.89, 13.3, 28.01], [1.9, 11.39, 29.16], [3.79, 17.09, 7.62], [3.79, 15.19, 8.78], [1.89, 17.09, 8.78], [1.89, 15.19, 9.93], [0.0, 17.09, 12.52], [0.0, 15.19, 13.67], [1.9, 17.09, 13.67], [1.9, 15.19, 14.82], [0.0, 17.09, 17.29], [0.0, 15.19, 18.44], [1.9, 17.09, 18.44], [1.9, 15.19, 19.59], [0.0, 17.09, 22.06], [0.0, 15.19, 23.21], [1.9, 17.09, 23.21], [1.9, 15.19, 24.37], [3.79, 17.09, 26.88], [3.79, 15.19, 28.03], [1.9, 17.09, 28.02], [1.89, 15.2, 29.2], [3.41, 6.27, 52.93], [1.51, 7.3, 51.51], [1.51, 5.18, 50.09], [3.41, 6.2, 47.16], [1.52, 7.24, 45.74], [1.51, 5.12, 44.32], [3.41, 6.2, 41.34], [1.52, 7.24, 39.92], [1.51, 5.12, 38.5], [3.41, 6.1, 35.5], [1.51, 7.17, 34.13], [1.51, 5.09, 32.63], [1.51, 3.1, 52.93], [3.41, 4.14, 51.51], [3.41, 2.01, 50.09], [1.51, 3.04, 47.16], [3.42, 4.08, 45.74], [3.41, 1.95, 44.32], [1.51, 3.04, 41.34], [3.42, 4.08, 39.92], [3.41, 1.95, 38.5], [1.51, 2.95, 35.42], [3.41, 4.01, 34.02], [3.42, 1.89, 32.55], [3.41, 18.93, 52.93], [1.51, 0.97, 51.51], [1.51, 17.84, 50.09], [3.41, 18.86, 47.16], [1.52, 0.91, 45.74], [1.51, 17.77, 44.32], [3.41, 18.86, 41.34], [1.52, 0.91, 39.92], [1.51, 17.77, 38.5], [3.41, 18.82, 35.42], [1.51, 0.84, 33.99], [1.51, 17.65, 32.61], [1.51, 15.76, 52.93], [3.41, 16.79, 51.51], [3.41, 14.67, 50.09], [1.51, 15.69, 47.16], [3.42, 16.74, 45.74], [3.41, 14.61, 44.32], [1.51, 15.69, 41.34], [3.42, 16.74, 39.92], [3.41, 14.61, 38.5], [1.51, 15.66, 35.51], [3.41, 16.65, 34.07], [3.42, 14.49, 32.68], [3.41, 12.6, 52.93], [1.51, 13.63, 51.51], [1.51, 11.51, 50.09], [3.41, 12.53, 47.16], [1.52, 13.57, 45.74], [1.51, 11.45, 44.32], [3.41, 12.53, 41.34], [1.52, 13.57, 39.92], [1.51, 11.45, 38.5], [3.41, 12.48, 35.58], [1.52, 13.49, 34.15], [1.51, 11.35, 32.77], [1.51, 9.43, 52.93], [3.41, 10.47, 51.51], [3.41, 8.34, 50.09], [1.51, 9.37, 47.16], [3.42, 10.41, 45.74], [3.41, 8.28, 44.32], [1.51, 9.37, 41.34], [3.42, 10.41, 39.92], [3.41, 8.28, 38.5], [1.51, 9.27, 35.59], [3.41, 10.33, 34.2], [3.42, 8.24, 32.71]], "largest_force_eV_per_A": 0.021}, "notes_on_the_results": {"warnings": ["r²SCAN all but closes SnO's gap, so its edges are less sure.", "In r²SCAN's narrower gaps the two crystals' bands overlap, so charge that passes between them may make the offsets too small."]}, "run_times": ["structure search with the learned potential PET-MAD and D3 (172 atoms): 251 s on 16 vCPUs (AMD EPYC).", "r²SCAN+rVV10 potentials and edges of a bulk crystal in our DFT code, 2 runs (3 to 4 atoms): 7 to 11 s each on 16 vCPUs (Intel Xeon).", "HSE06 band edges of a bulk crystal in our DFT code, 2 runs (3 to 4 atoms): 8 s each on 16 vCPUs (AMD EPYC).", "r²SCAN+rVV10 relaxation of a slab in our DFT code, 3 runs (72 to 172 atoms): 23 to 1,133 s each on 16 vCPUs (AMD EPYC, Intel Xeon).", "r²SCAN+rVV10 single point of a slab in our DFT code, 3 runs (72 to 172 atoms): 43 to 253 s each on 16 vCPUs (AMD EPYC)."]}